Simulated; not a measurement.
{"material": "Fm-3m GeTe(100) on P-4m2 AlInP₂(100) [zincblende (110)]", "family": "junctions of semiconductors and insulators", "design": {"substrate": "AlInP2", "film": "GeTe Fm-3m", "fit": 1}, "method": "One abrupt interface between two stoichiometric slabs in vacuum, at 0 K, with the film strained to the substrate. Indices are on the axes of each space group's standard setting. Each crystal was relaxed beforehand in r²SCAN+rVV10 in VASP. The learned potential PET-MAD ranked its faces and endings, and with D3 chose the arrangement, and but for magnetic metals and some other magnets set the film's thinning and inner displacements and each slab's far face, which DFT holds as they are. r²SCAN+rVV10 in our DFT code (PAW, 480 eV, dipole correction) relaxed up to 6 Å on each side of the interface, and the same atoms of each slab alone, for up to three pairs of endings. The values are those of the pair with the highest work of separation less the cost of its two cuts, which is the potential's less what the bare slabs gain in DFT. Band edges are those of the unstrained bulk crystals in HSE06, plus any spin–orbit shift from r²SCAN in VASP, lined up by the atoms' potentials in each slab's middle, and followed to the interface along any field there.", "check_against_measurements": {"summary": "The valence offsets were compared with published measurements on 103 pairs, whatever face was measured, and the conduction offsets on 40, many of them derived from measured gaps. They were 0.91 and 0.93 eV off (root mean square). Half of the valence offsets were within 0.38 eV, but 19 missed by over 1 eV, and the worst by 3.9 eV. Sorted afterwards, those with a face that is said to be made neutral by a partly filled plane, or with a warning of a field, did no better than predicting no change, and those with a gap of over 6 eV were about 1.2 eV off. The work and the dipole are unchecked. About a fifth of the library was added after this comparison: most of its magnets, ordered alloys and semimetals, every crystal of over 24 atoms, and those with Pr, Nd or a noble gas.", "properties": {"valence offset": {"bar": "missed, with a mean error in a change of 0.92 eV, against a bar of 0.35 and 1.76 for predicting no change", "least_change_taken_as_resolved": "0.95 eV"}, "conduction offset": {"bar": "missed, with a mean error in a change of 0.70 eV, against a bar of 0.35 and 1.42 for predicting no change", "least_change_taken_as_resolved": "0.95 eV"}}}, "known_limit": "Our DFT code often warns that a k-mesh, which is shifted off Γ, lacks the crystal's symmetry. For 107 bulk crystals with that warning, the HSE06 gaps were within 0.1 eV of VASP's. Its effect on the slabs is untested.", "warnings": ["Spin–orbit coupling may close or invert GeTe's gap, which these edges don't allow for, so they may be out by a few tenths of an eV.", "Under this face, AlInP₂'s ordered cell has planes with unlike shares of In and Al, where a random alloy's are alike. So its bare levels and the values belong to this ordering and ending, and needn't be the alloy's.", "AlInP₂ is a small ordered cell, which stands for a crystal whose mixed atoms are usually disordered. Its gap and band edges may differ from a random one's by a few tenths of an eV.", "Nothing tests how far the two crystals would react in time, or whether this interface could be grown. Other faces, endings or oxygen contents can give very different values."], "caution": "Some of these results are doubtful; see the notes after them.", "substrate": {"formula": "AlInP2", "space_group": "P-4m2", "lattice_lengths_A": [4.0, 4.0, 5.688], "face": "(100)", "cells_in_the_ending": 1, "outer_planes_before_relaxing": "AlP, InP at 2.0 Å", "on_the_relaxed_bare_face": "each element's outermost atom lies at a depth of 0.0 Å for P, 0.7 Å for Al and 2.1 Å for In", "hse06_gap_eV": 2.19, "r2scan_rvv10_gap_without_spin_orbit_coupling_eV": 1.84, "spin_orbit_coupling_included": true, "bare_ionisation_energy_eV": 5.95, "bare_electron_affinity_eV": 3.76}, "film": {"formula": "GeTe", "space_group": "Fm-3m", "lattice_lengths_A": [5.945, 5.945, 5.945], "face": "(100)", "cells_in_the_ending": 1, "outer_planes_before_relaxing": "GeTe, GeTe at 3.0 Å", "on_the_relaxed_bare_face": "each element's outermost atom lies at a depth of 0.0 Å for Te and 0.2 Å for Ge", "note": "The lattice lengths are the unstrained crystal's, and the bare levels the strained film's.", "hse06_gap_eV": 0.28, "r2scan_rvv10_gap_without_spin_orbit_coupling_eV": 0.12, "spin_orbit_coupling_included": true, "bare_ionisation_energy_eV": 4.28, "bare_electron_affinity_eV": 3.99}, "fit": "4 cells of GeTe(100) on 3 of AlInP₂(100), with [001] along [001], in 68.2 Å² and 124 atoms; the film is strained by +0.9% and −4.3% in the plane and +0.1% along its normal", "values": {"valence_offset_eV": 0.68, "conduction_offset_eV": -1.23, "work_of_separation_J_per_m2": 0.73, "shortest_distance_across_A": 2.42, "interface_dipole_eV": -0.99, "alignment": "straddling (type I), with the lower conduction edge in GeTe and the higher valence edge in GeTe"}, "standard_errors": {}, "definitions": {"valence_offset_eV": "The film's valence edge less the substrate's.", "conduction_offset_eV": "The film's conduction edge less the substrate's.", "work_of_separation_J_per_m2": "The energy to part the interface into two relaxed slabs, with the film still strained.", "shortest_distance_across_A": "The shortest distance between an atom of the substrate and one of the film.", "interface_dipole_eV": "How far joining raises the film's levels against the substrate's, from where a common vacuum level puts them."}, "search": ["the learned potential PET-MAD, with D3's dispersion, relaxed 32 placings of 2 pairs of endings, and has a work of separation of 0.64 J/m² for this one", "AlInP₂ ends, before relaxing and in one cell of its face, in AlP, InP at 2.0 Å", "GeTe ends, before relaxing and in one cell of its face, in GeTe, GeTe at 3.0 Å", "AlInP₂'s indices are on its ordered cell's axes, and its (100) is the (110) face of its parent zincblende"], "other_endings": ["in the same DFT with AlInP₂ ending in InP, AlP at 2.0 Å, which ranks 0.06 J/m² behind: valence offset +0.63 eV, conduction offset −1.28 eV, dipole −0.87 eV and work of separation 0.67 J/m², with a bare ionisation energy of 5.78 eV for AlInP₂ and Ge–P nearest across (its joined cell's furthest atom, of Ge, moved 1.27 Å; less sure, for next to no gap in the joined cell and a rearranged joined cell)"], "bonding": "shortest distance across 2.42 Å (Ge–P, the film's atom first); contacts within 1.17 times their covalent radii and 0.7 Å of both atoms' shortest: Ge–P 2.9 per nm² at 2.42–2.47 Å, Ge–Al 2.9 per nm² at 2.60–2.62 Å, Te–Al 1.5 per nm² at 2.77 Å", "structure": {"cell_A": [[0.0, 5.688, 0.0], [-11.999, 0.0, 0.0], [0.0, 0.0, 56.0]], "symbols": "In P Al P In P Al P In P Al P In P Al P In P Al P In P Al P In P Al P In P Al P In P Al P In P Al P In P Al P In P Al P In P Al P In P Al P In P Al P Ge Te Ge Te Ge Te Ge Te Ge Te Ge Te Ge Te Ge Te Ge Te Ge Te Ge Te Ge Te Ge Te Ge Te Ge Te Ge Te Ge Te Ge Te Ge Te Ge Te Ge Te Ge Te Ge Te Ge Te Ge Te Ge Te Ge Te Ge Te Ge Te Ge Te Ge Te Ge Te", "substrate_atoms": 60, "positions_from_the_learned_potential_A": [[-8.01, 5.27, 7.57], [-6.0, 3.94, 6.98], [-6.0, 2.82, 9.07], [-8.0, 1.53, 9.12], [-8.0, 5.67, 11.16], [-6.0, 4.11, 11.11], [-6.0, 2.84, 13.13], [-8.0, 1.55, 13.13], [-8.0, 0.0, 15.13], [-6.0, 4.14, 15.13], [-6.0, 2.84, 17.13], [-8.0, 1.55, 17.13], [-8.0, 0.0, 19.13], [-6.0, 4.14, 19.13], [-6.0, 2.81, 21.08], [-8.02, 1.57, 21.09], [-8.0, 0.05, 23.11], [-6.04, 4.17, 22.99], [-6.04, 2.81, 24.89], [-7.93, 1.44, 25.17], [-4.01, 5.27, 7.57], [-2.0, 3.94, 6.98], [-2.0, 2.82, 9.07], [-4.0, 1.53, 9.12], [-4.0, 5.67, 11.16], [-2.0, 4.11, 11.11], [-2.0, 2.84, 13.13], [-4.0, 1.55, 13.13], [-4.0, 0.0, 15.13], [-2.0, 4.14, 15.13], [-2.0, 2.84, 17.13], [-4.0, 1.55, 17.13], [-4.0, 0.0, 19.13], [-2.0, 4.14, 19.13], [-1.96, 2.84, 21.13], [-3.97, 1.55, 21.13], [-3.99, 5.6, 23.09], [-1.96, 4.1, 23.16], [-2.06, 2.81, 25.17], [-4.08, 1.5, 25.03], [-0.01, 5.27, 7.57], [-10.0, 3.94, 6.98], [-10.0, 2.82, 9.07], [-0.0, 1.53, 9.12], [-12.0, 5.67, 11.16], [-10.0, 4.11, 11.11], [-10.0, 2.84, 13.13], [0.0, 1.55, 13.13], [0.0, 0.0, 15.13], [-10.0, 4.14, 15.13], [-10.0, 2.84, 17.13], [0.0, 1.55, 17.13], [0.0, 0.0, 19.13], [-10.0, 4.14, 19.13], [-10.03, 2.85, 21.12], [-11.99, 1.51, 21.19], [-11.99, 0.02, 23.31], [-9.99, 4.17, 23.1], [-9.82, 2.84, 25.04], [-11.92, 1.64, 25.32], [-11.86, 3.94, 48.8], [-11.58, 1.12, 49.02], [-11.8, 1.1, 46.14], [-11.61, 3.96, 46.02], [-11.71, 3.95, 43.03], [-11.71, 1.1, 43.03], [-11.71, 1.1, 40.05], [-11.71, 3.95, 40.05], [-11.71, 3.95, 37.08], [-11.71, 1.1, 37.08], [-11.71, 1.1, 34.1], [-11.71, 3.95, 34.1], [-11.93, 3.96, 31.07], [-11.72, 1.11, 31.23], [-11.66, 1.08, 27.73], [-11.82, 3.93, 28.23], [-5.86, 3.94, 48.8], [-5.58, 1.12, 49.02], [-5.8, 1.1, 46.14], [-5.61, 3.96, 46.02], [-5.71, 3.95, 43.03], [-5.71, 1.1, 43.03], [-5.71, 1.1, 40.05], [-5.71, 3.95, 40.05], [-5.71, 3.95, 37.08], [-5.71, 1.1, 37.08], [-5.71, 1.1, 34.1], [-5.71, 3.95, 34.1], [-5.95, 3.94, 31.27], [-5.72, 1.09, 31.11], [-5.09, 0.96, 27.17], [-5.65, 3.88, 27.34], [-2.86, 1.1, 48.8], [-2.58, 3.96, 49.02], [-2.8, 3.95, 46.14], [-2.61, 1.11, 46.02], [-2.71, 1.1, 43.03], [-2.71, 3.95, 43.03], [-2.71, 3.95, 40.05], [-2.71, 1.1, 40.05], [-2.71, 1.1, 37.08], [-2.71, 3.95, 37.08], [-2.71, 3.95, 34.1], [-2.71, 1.1, 34.1], [-2.98, 1.09, 31.05], [-2.68, 3.95, 31.2], [-2.71, 3.76, 27.5], [-2.62, 1.03, 28.27], [-8.86, 1.1, 48.8], [-8.58, 3.96, 49.02], [-8.8, 3.95, 46.14], [-8.61, 1.11, 46.02], [-8.71, 1.1, 43.03], [-8.71, 3.95, 43.03], [-8.71, 3.95, 40.05], [-8.71, 1.1, 40.05], [-8.71, 1.1, 37.08], [-8.71, 3.95, 37.08], [-8.71, 3.95, 34.1], [-8.71, 1.1, 34.1], [-9.01, 1.1, 30.89], [-8.7, 3.95, 31.21], [-9.24, 3.81, 27.42], [-8.8, 1.06, 28.16]], "relaxed_positions_A": [[-8.01, 5.27, 7.57], [-6.0, 3.94, 6.98], [-6.0, 2.82, 9.07], [-8.0, 1.53, 9.12], [-8.0, 5.67, 11.16], [-6.0, 4.11, 11.11], [-6.0, 2.84, 13.13], [-8.0, 1.55, 13.13], [-8.0, 0.0, 15.13], [-6.0, 4.14, 15.13], [-6.0, 2.84, 17.13], [-8.0, 1.55, 17.13], [-8.0, 0.0, 19.13], [-6.0, 4.14, 19.13], [-5.99, 2.81, 21.08], [-8.01, 1.57, 21.1], [-8.0, 0.06, 23.12], [-6.03, 4.19, 22.99], [-6.04, 2.81, 24.86], [-7.9, 1.45, 25.2], [-4.01, 5.27, 7.57], [-2.0, 3.94, 6.98], [-2.0, 2.82, 9.07], [-4.0, 1.53, 9.12], [-4.0, 5.67, 11.16], [-2.0, 4.11, 11.11], [-2.0, 2.84, 13.13], [-4.0, 1.55, 13.13], [-4.0, 0.0, 15.13], [-2.0, 4.14, 15.13], [-2.0, 2.84, 17.13], [-4.0, 1.55, 17.13], [-4.0, 0.0, 19.13], [-2.0, 4.14, 19.13], [-1.96, 2.84, 21.13], [-3.97, 1.55, 21.14], [-3.98, 5.61, 23.09], [-1.95, 4.11, 23.16], [-2.05, 2.85, 25.16], [-4.06, 1.51, 25.04], [-0.01, 5.27, 7.57], [-10.0, 3.94, 6.98], [-10.0, 2.82, 9.07], [-0.0, 1.53, 9.12], [-12.0, 5.67, 11.16], [-10.0, 4.11, 11.11], [-10.0, 2.84, 13.13], [0.0, 1.55, 13.13], [0.0, 0.0, 15.13], [-10.0, 4.14, 15.13], [-10.0, 2.84, 17.13], [0.0, 1.55, 17.13], [0.0, 0.0, 19.13], [-10.0, 4.14, 19.13], [-10.02, 2.86, 21.13], [-11.99, 1.51, 21.2], [-11.98, 0.03, 23.31], [-9.98, 4.18, 23.11], [-9.81, 2.84, 25.04], [-11.92, 1.65, 25.33], [-11.87, 3.91, 48.87], [-11.59, 1.08, 49.09], [-11.8, 1.07, 46.21], [-11.62, 3.92, 46.09], [-11.72, 3.91, 43.1], [-11.72, 1.07, 43.1], [-11.72, 1.07, 40.13], [-11.72, 3.91, 40.13], [-11.72, 3.91, 37.15], [-11.72, 1.07, 37.15], [-11.72, 1.07, 34.17], [-11.72, 3.91, 34.17], [-11.95, 3.92, 31.08], [-11.76, 1.07, 31.29], [-11.63, 1.11, 27.73], [-11.86, 3.9, 28.27], [-5.87, 3.91, 48.87], [-5.59, 1.08, 49.09], [-5.81, 1.07, 46.21], [-5.62, 3.92, 46.09], [-5.72, 3.91, 43.1], [-5.72, 1.07, 43.1], [-5.72, 1.07, 40.13], [-5.72, 3.91, 40.13], [-5.72, 3.91, 37.15], [-5.72, 1.07, 37.15], [-5.72, 1.07, 34.17], [-5.72, 3.91, 34.17], [-5.97, 3.91, 31.35], [-5.76, 1.06, 31.16], [-5.11, 0.98, 27.16], [-5.65, 3.88, 27.38], [-2.87, 1.06, 48.87], [-2.59, 3.93, 49.09], [-2.81, 3.91, 46.21], [-2.62, 1.08, 46.09], [-2.72, 1.07, 43.1], [-2.72, 3.91, 43.1], [-2.72, 3.91, 40.13], [-2.72, 1.07, 40.13], [-2.72, 1.07, 37.15], [-2.72, 3.91, 37.15], [-2.72, 3.91, 34.17], [-2.72, 1.07, 34.17], [-3.0, 1.03, 31.09], [-2.72, 3.9, 31.27], [-2.82, 3.79, 27.46], [-2.66, 0.94, 28.32], [-8.87, 1.06, 48.87], [-8.59, 3.93, 49.09], [-8.81, 3.91, 46.21], [-8.62, 1.08, 46.09], [-8.72, 1.07, 43.1], [-8.72, 3.91, 43.1], [-8.72, 3.91, 40.13], [-8.72, 1.07, 40.13], [-8.72, 1.07, 37.15], [-8.72, 3.91, 37.15], [-8.72, 3.91, 34.17], [-8.72, 1.07, 34.17], [-9.03, 1.08, 30.95], [-8.73, 3.93, 31.27], [-9.31, 3.82, 27.42], [-8.79, 1.08, 28.21]], "largest_force_eV_per_A": 0.018}, "notes_on_the_results": {"warnings": ["The joined cell has next to no gap in r²SCAN, so the offsets depend on how the states there are filled.", "The joined cell has rearranged, moving an atom of Ge in GeTe by 1.2 Å, and another search could end elsewhere."]}, "run_times": ["structure search with the learned potential PET-MAD and D3 (124 atoms): 203 s on 16 vCPUs (AMD EPYC).", "r²SCAN+rVV10 potentials and edges of a bulk crystal in our DFT code, 2 runs (2 to 4 atoms): 3 to 5 s each on 16 vCPUs (AMD EPYC).", "HSE06 band edges of a bulk crystal in our DFT code, 2 runs (2 to 4 atoms): 5 to 7 s each on 16 vCPUs (AMD EPYC).", "r²SCAN+rVV10 relaxation of a slab in our DFT code, 5 runs (60 to 124 atoms): 32 to 575 s each on 16 vCPUs (AMD EPYC).", "r²SCAN+rVV10 single point of a slab in our DFT code, 5 runs (60 to 124 atoms): 24 to 216 s each on 16 vCPUs (AMD EPYC)."]}